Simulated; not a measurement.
{"series": "Adsorption of EtSH on AlN(10-10)", "what_changes": "how the surface is ended", "about": "These values are gathered from the members' own records, and the series may have further members that aren't given here. A pair of members is compared in the methods that have both. The methods disagree on it if two put it in opposite orders, each by more than any stated margin, and it's otherwise too close to tell if one is within that margin. Signs are counted likewise. A percentage is null where the mean size is within the margin. Agreement between methods doesn't show that they're right.", "quantities": [{"quantity": "adsorption energy, in eV", "methods_and_checks": ["Plane-wave PAW DFT, with one adsorbate in a periodic slab's cell. A learned potential proposed the poses, r²SCAN+rVV10 relaxed the best, and the other functionals took its lowest structure, which they relaxed again on metals and left as it was elsewhere, so another form may be lower in them. Each value is for the lowest structure found in which the adsorbate stays whole, counted from the clean slab and the free adsorbate, and is negative for binding. A member that reacted in every start, or in effect in its lowest structure, is missing. Reactions weren't searched for and no barrier was calculated, so a member with no remark on a lower product may be only metastable too. Members can also differ in their cell, as each one's coverage shows, and unlike surfaces in their slab's thickness and in how fully they're ended."], "members": [{"member": "bare AlN(10-10)", "note": "1.1 per nm²; S bonded to the surface's Al at 2.43 Å; the search also met a lower product of a reaction, at -3.11 eV in r²SCAN+rVV10; its class is unchecked against measurements", "r²SCAN+rVV10": -1.42, "rev-vdW-DF2": -1.31, "RPBE-D3": -1.36, "HSE06-D3": -1.55, "ωB97M-V": -1.41}, {"member": "AlN(10-10), with one F on each top Al and one H on each top N", "note": "1.1 per nm²; hydrogen-bonded; its class is unchecked against measurements", "r²SCAN+rVV10": -0.67, "rev-vdW-DF2": -0.57, "RPBE-D3": -0.61, "HSE06-D3": -0.7, "ωB97M-V": -0.68}, {"member": "AlN(10-10), with one NH₂ on each top Al and one H on each top N", "note": "1.1 per nm²; hydrogen-bonded; its class is unchecked against measurements", "r²SCAN+rVV10": -0.47, "rev-vdW-DF2": -0.41, "RPBE-D3": -0.47, "HSE06-D3": -0.51, "ωB97M-V": -0.44}, {"member": "AlN(10-10), with one OH on each top Al and one H on each top N", "note": "1.1 per nm²; hydrogen-bonded; counted from a metastable form of the clean slab; its class is unchecked against measurements", "r²SCAN+rVV10": -0.47, "rev-vdW-DF2": -0.43, "RPBE-D3": -0.43, "HSE06-D3": -0.51, "ωB97M-V": -0.43}], "agreement": {"margin": 0.05, "all methods": {"on_each_member's_sign": {"agree": 4, "disagree": 0}, "on_each_pair's_order": {"agree": 5, "disagree": 0, "too_close_to_tell": 1}}, "rev-vdW-DF2 against r²SCAN+rVV10": {"on_each_member's_sign": {"agree": 4, "disagree": 0}, "on_each_pair's_order": {"agree": 5, "disagree": 0, "too_close_to_tell": 1}, "mean_difference": 0.0775, "mean_absolute_difference_as_percent_of_the_mean_size": 10.2, "mean_absolute_difference_in_changes_between_members_as_percent_of_their_mean_size": 8.2}, "RPBE-D3 against r²SCAN+rVV10": {"on_each_member's_sign": {"agree": 4, "disagree": 0}, "on_each_pair's_order": {"agree": 5, "disagree": 0, "too_close_to_tell": 1}, "mean_difference": 0.04, "mean_absolute_difference_as_percent_of_the_mean_size": 5.3, "mean_absolute_difference_in_changes_between_members_as_percent_of_their_mean_size": 6.6}, "HSE06-D3 against r²SCAN+rVV10": {"on_each_member's_sign": {"agree": 4, "disagree": 0}, "on_each_pair's_order": {"agree": 5, "disagree": 0, "too_close_to_tell": 1}, "mean_difference": -0.06, "mean_absolute_difference_as_percent_of_the_mean_size": 7.9, "mean_absolute_difference_in_changes_between_members_as_percent_of_their_mean_size": 9.8}, "ωB97M-V against r²SCAN+rVV10": {"on_each_member's_sign": {"agree": 4, "disagree": 0}, "on_each_pair's_order": {"agree": 5, "disagree": 0, "too_close_to_tell": 1}, "mean_difference": 0.0175, "mean_absolute_difference_as_percent_of_the_mean_size": 3.0, "mean_absolute_difference_in_changes_between_members_as_percent_of_their_mean_size": 5.6}}}]}